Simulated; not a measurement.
{"series": "Selective deposition: each precursor on a layer of BuSH [butanethiol] on hydroxylated wurtzite ZnO(0001), with 5.6 bridging OH per nm²", "what_changes": "the precursor", "about": "These values are gathered from the members' own records, and the series may have further members that aren't given here. A pair of members is compared in the methods that have both. The methods disagree on it if two put it in opposite orders, each by more than any stated margin, and it's otherwise too close to tell if one is within that margin. Signs are counted likewise. A percentage is null where the mean size is within the margin. Agreement between methods doesn't show that they're right.", "quantities": [{"quantity": "the whole precursor's adsorption energy on the full layer, in eV", "methods_and_checks": ["Plane-wave PAW DFT on slabs in the DFT code. Learned potentials proposed the structures, r²SCAN+rVV10 converged them, and any other method is a single point on those. Energies have no zero-point terms. Each member has the fastest of its searched reactions, by transition-state theory at 250 °C and 10 Pa, so the sort can change along the series. A product can fall back until its by-product leaves, or until a further step uses it up, which is assumed to take a second. An H atom that splits off an arriving molecule on a metal is assumed not to return. The layer is one packing in a small periodic cell, on an ideal slab, and a missing molecule repeats in every cell. A real layer has a range of gaps, and boundaries and dirt, and can spread aside to make room. A co-reactant can also change it, as by hydrolysing a silane's remaining ligands. So these numbers don't say whether a real film grows. No barrier in a layer has been checked against a measurement. Forty cases on layers were searched again, from another seed and with twice the effort. In r²SCAN+rVV10, 76 bound states moved by 0.06 eV on average (5% of the binding), and three were lower by 0.2 to 0.9 eV. 126 reactions' tops moved by 0.15 eV (13% of their mean distance from the gas's level): 12 were lower by 0.2 to 1.3 eV, and 14 higher by 0.2 to 1.0. So the fastest rate at 250 °C moved over a hundredfold on 17 of 75 faces. Both searches share their potentials and their rules for sites, and can miss the same path. These are calculated steps on ideal slabs, and no forecast of whether or where a film grows, even where the methods agree. A rule that we built on such steps called 22 of 50 published cases of selective deposition rightly (44%), where always saying “no selectivity” gets 25."], "members": [{"member": "HfCl₄ [hafnium tetrachloride]", "r²SCAN+rVV10": -0.33, "rev-vdW-DF2": -0.29, "optB88-vdW": -0.45, "HSE06-D3(BJ)": -0.4}, {"member": "MoCl₅ [molybdenum pentachloride]", "r²SCAN+rVV10": -0.47, "rev-vdW-DF2": -0.39, "optB88-vdW": -0.59, "HSE06-D3(BJ)": -0.37}, {"member": "MoO₂Cl₂ [dichlorodioxomolybdenum]", "r²SCAN+rVV10": -0.33, "rev-vdW-DF2": -0.24, "optB88-vdW": -0.39, "HSE06-D3(BJ)": -0.37}]}, {"quantity": "the energy of the fastest reaction's top on the full layer, from the reactants, in eV"}, {"quantity": "the whole precursor's adsorption energy on the layer with one molecule missing, in eV", "methods_and_checks": ["Plane-wave PAW DFT on slabs in the DFT code. Learned potentials proposed the structures, r²SCAN+rVV10 converged them, and any other method is a single point on those. Energies have no zero-point terms. Each member has the fastest of its searched reactions, by transition-state theory at 250 °C and 10 Pa, so the sort can change along the series. A product can fall back until its by-product leaves, or until a further step uses it up, which is assumed to take a second. An H atom that splits off an arriving molecule on a metal is assumed not to return. The layer is one packing in a small periodic cell, on an ideal slab, and a missing molecule repeats in every cell. A real layer has a range of gaps, and boundaries and dirt, and can spread aside to make room. A co-reactant can also change it, as by hydrolysing a silane's remaining ligands. So these numbers don't say whether a real film grows. No barrier in a layer has been checked against a measurement. Forty cases on layers were searched again, from another seed and with twice the effort. In r²SCAN+rVV10, 76 bound states moved by 0.06 eV on average (5% of the binding), and three were lower by 0.2 to 0.9 eV. 126 reactions' tops moved by 0.15 eV (13% of their mean distance from the gas's level): 12 were lower by 0.2 to 1.3 eV, and 14 higher by 0.2 to 1.0. So the fastest rate at 250 °C moved over a hundredfold on 17 of 75 faces. Both searches share their potentials and their rules for sites, and can miss the same path. These are calculated steps on ideal slabs, and no forecast of whether or where a film grows, even where the methods agree. A rule that we built on such steps called 22 of 50 published cases of selective deposition rightly (44%), where always saying “no selectivity” gets 25."], "members": [{"member": "HfCl₄ [hafnium tetrachloride]", "r²SCAN+rVV10": -0.86, "rev-vdW-DF2": -0.36, "optB88-vdW": -0.64, "HSE06-D3(BJ)": -1.0, "ωB97M-V": -1.05}, {"member": "MoCl₅ [molybdenum pentachloride]", "r²SCAN+rVV10": -2.06, "rev-vdW-DF2": -1.67, "optB88-vdW": -1.95, "HSE06-D3(BJ)": -2.23}, {"member": "MoO₂Cl₂ [dichlorodioxomolybdenum]", "note": "It binds more strongly beyond a barrier to its entry.", "r²SCAN+rVV10": -0.41, "rev-vdW-DF2": -0.31, "optB88-vdW": -0.5, "HSE06-D3(BJ)": -0.47}]}, {"quantity": "the energy of the fastest reaction's top on the layer with one molecule missing, from the reactants, in eV"}]}